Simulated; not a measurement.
{"series": "Slip in fcc Pt", "what_changes": "the fault or slip", "about": "These values are gathered from the members' own records, and the series may have further members that aren't given here. A pair of members is compared in the methods that have both. The methods disagree on it if two put it in opposite orders, each by more than any stated margin, and it's otherwise too close to tell if one is within that margin. Signs are counted likewise. A percentage is null where the mean size is within the margin. Agreement between methods doesn't show that they're right.", "quantities": [{"quantity": "the highest energy on the straight path, in mJ/m²", "methods_and_checks": ["r²SCAN relaxed a member in the DFT code, with plane waves and PAW, and any other functional is a single point on that structure, scaled to its own volume but for HSE06 and TASK. The energy of slip hasn't been checked against measurements."], "members": [{"member": "slip by 1/2[1 -1 0] on (1 1 0)", "r2SCAN": 549.0, "PBEsol": 697.0, "RPBE": 537.0, "LDA": 711.0}, {"member": "slip by 1/2[1 -1 0] on (1 1 1)", "r2SCAN": 440.0, "PBEsol": 558.0, "RPBE": 432.0, "LDA": 574.0}, {"member": "slip by 1/2[1 1 0] on (0 0 1)", "r2SCAN": 471.0, "PBEsol": 632.0, "RPBE": 474.0, "LDA": 639.0}, {"member": "slip by 1/6[1 1 -2] on (1 1 1)", "r2SCAN": 338.0, "PBEsol": 332.0, "RPBE": 285.0, "LDA": 345.0}, {"member": "slip by 1/6[1 1 -2] on (1 1 1), beside an intrinsic fault, as in twinning", "r2SCAN": 416.0, "PBEsol": 438.0, "RPBE": 366.0, "LDA": 453.0}], "agreement": {"margin": 5.0, "all methods": {"on_each_member's_sign": {"agree": 5, "disagree": 0}, "on_each_pair's_order": {"agree": 10, "disagree": 0}}, "PBEsol against r2SCAN": {"on_each_member's_sign": {"agree": 5, "disagree": 0}, "on_each_pair's_order": {"agree": 10, "disagree": 0}, "mean_difference": 88.6, "mean_absolute_difference_as_percent_of_the_mean_size": 20.6, "mean_absolute_difference_in_changes_between_members_as_percent_of_their_mean_size": 96.4}, "RPBE against r2SCAN": {"on_each_member's_sign": {"agree": 5, "disagree": 0}, "on_each_pair's_order": {"agree": 10, "disagree": 0}, "mean_difference": -24.0, "mean_absolute_difference_as_percent_of_the_mean_size": 5.7, "mean_absolute_difference_in_changes_between_members_as_percent_of_their_mean_size": 32.3}, "LDA against r2SCAN": {"on_each_member's_sign": {"agree": 5, "disagree": 0}, "on_each_pair's_order": {"agree": 10, "disagree": 0}, "mean_difference": 102.0, "mean_absolute_difference_as_percent_of_the_mean_size": 22.9, "mean_absolute_difference_in_changes_between_members_as_percent_of_their_mean_size": 93.7}}}]}